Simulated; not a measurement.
{"material": "Pm-3m ZrRu(110) on R-3m YOF(0001)", "family": "metals on semiconductors and insulators", "design": {"substrate": "YOF", "film": "ZrRu", "fit": 1}, "method": "One abrupt interface between two stoichiometric slabs in vacuum, at 0 K, with the film strained to the substrate. Indices are on the axes of each space group's standard setting. Each crystal was relaxed beforehand in r²SCAN+rVV10 in VASP. The learned potential PET-MAD ranked its faces and endings, and with D3 chose the arrangement, and but for magnetic metals and some other magnets set the film's thinning and inner displacements and each slab's far face, which DFT holds as they are. r²SCAN+rVV10 in our DFT code (PAW, 480 eV, dipole correction) relaxed up to 6 Å on each side of the interface, and the same atoms of each slab alone, for up to three pairs of endings. The values are those of the pair with the highest work of separation less the cost of its two cuts, which is the potential's less what the bare slabs gain in DFT. Band edges are those of the unstrained bulk crystals in HSE06, plus any spin–orbit shift from r²SCAN in VASP, lined up by the atoms' potentials in each slab's middle, and followed to the interface along any field there.", "check_against_measurements": {"summary": "The barriers were compared with published measurements on 249 pairs, whatever face was measured and with a pair's two barriers related by its measured gap, and were 0.45 eV off for electrons and 0.53 for holes (root mean square), with the largest misses on wide gaps. Their differences between two substrates under one metal beat predicting none, though for electrons only narrowly without the gaps of over 5 eV, but those between two metals on one substrate didn't: they were 0.44 eV off against 0.38, though 70% of those measured at 0.2 eV or more had the right sign. The works were compared with those of 62 pairs, mostly from liquid drops on ceramics or glass and then raised by 28% (the median by which the solid metals' calculated surface energies exceed their liquids' measured surface tensions), and were 0.76 J/m² too high on average, most of all on nitrides, SiC and diamond, and their differences were worse than predicting none (1.04 against 0.54 J/m²). The dipole is unchecked. Where two metals' barriers were calculated to differ by 0.65 eV or more, the measured difference was typically a third of that, so a ranking of metals is the calculation's, and may not hold in real contacts. The 25 electron barriers that were calculated at 0.6 eV or less, with 1.5 eV or more for holes, were 0.5 eV too low on average. About a fifth of the library was added after this comparison: most of its magnets, ordered alloys and semimetals, every crystal of over 24 atoms, and those with Pr, Nd or a noble gas. Eleven electron barriers with those metals, seven of them Cr's, were then 0.77 eV off, or 0.43 without Cr on BN, which was 2.2 eV too low. Three more were stopped unfinished.", "properties": {"electron barrier": {"bar": "missed, with an error in a change of substrate of 0.63 eV, against a bar of 0.40 and 1.31 for predicting no change", "least_change_taken_as_resolved": "0.65 eV"}, "hole barrier": {"bar": "missed, with an error in a change of substrate of 0.80 eV, against a bar of 0.40 and 1.71 for predicting no change", "least_change_taken_as_resolved": "0.8 eV"}}, "failed": {"a barrier's change between two metals on one substrate": "an error of 0.44 eV, against a bar of 0.40 and 0.38 for predicting no change", "work of separation": "an error in a change of 1.04 J/m², against a bar of 0.45 and 0.54 for predicting no change"}}, "known_limit": "Against measurements of liquid metals on crystals with a gap, this method's works of separation did worse than predicting no change. They are those of ideal, clean faces, and can be many times the measured ones, above all on diamond, SiC and nitrides. Our DFT code often warns that a k-mesh, which is shifted off Γ, lacks the crystal's symmetry. For 107 bulk crystals with that warning, the HSE06 gaps were within 0.1 eV of VASP's. Its effect on the slabs is untested.", "warnings": ["Nothing tests how far the two crystals would react in time, or whether this interface could be grown. Other faces, endings or oxygen contents can give very different values."], "substrate": {"formula": "YOF", "space_group": "R-3m", "lattice_lengths_A": [3.786, 3.786, 18.832], "face": "(0001)", "cells_in_the_ending": 1, "outer_planes_before_relaxing": "F, Y at 1.0 Å, O at 1.6 Å", "on_the_relaxed_bare_face": "each element's outermost atom lies at a depth of 0.0 Å for F, 1.1 Å for Y and 1.6 Å for O", "hse06_gap_eV": 6.66, "r2scan_rvv10_gap_without_spin_orbit_coupling_eV": 5.47, "spin_orbit_coupling_included": true, "bare_ionisation_energy_eV": 7.53, "bare_electron_affinity_eV": 0.87}, "film": {"formula": "ZrRu", "space_group": "Pm-3m", "lattice_lengths_A": [3.254, 3.254, 3.254], "face": "(110)", "cells_in_the_ending": 1, "outer_planes_before_relaxing": "ZrRu, ZrRu at 2.3 Å", "on_the_relaxed_bare_face": "each element's outermost atom lies at a depth of 0.0 Å for Zr and 0.2 Å for Ru", "note": "The lattice lengths are the unstrained crystal's, and the bare levels the strained film's.", "bare_work_function_eV": 4.24}, "fit": "4 cells of ZrRu(110) on 5 of YOF(0001), with [001] along [10-10], in 62.1 Å² and 130 atoms; the film is strained by +2.8% and +0.8% in the plane and −1.9% along its normal", "values": {"electron_barrier_eV": 2.33, "hole_barrier_eV": 4.33, "work_of_separation_J_per_m2": 0.92, "shortest_distance_across_A": 2.23, "interface_dipole_eV": 1.04}, "standard_errors": {}, "definitions": {"electron_barrier_eV": "The substrate's conduction edge less the Fermi level.", "hole_barrier_eV": "The Fermi level less the substrate's valence edge.", "work_of_separation_J_per_m2": "The energy to part the interface into two relaxed slabs, with the film still strained.", "shortest_distance_across_A": "The shortest distance between an atom of the substrate and one of the film.", "interface_dipole_eV": "How far joining raises the film's levels against the substrate's, from where a common vacuum level puts them."}, "search": ["the learned potential PET-MAD, with D3's dispersion, relaxed 32 placings, and has a work of separation of 1.39 J/m² for this one", "YOF ends, before relaxing and in one cell of its face, in F, Y at 1.0 Å, O at 1.6 Å", "ZrRu ends, before relaxing and in one cell of its face, in ZrRu, ZrRu at 2.3 Å"], "other_endings": [], "bonding": "shortest distance across 2.23 Å (Zr–F, the film's atom first); contacts within 1.17 times their covalent radii and 0.7 Å of both atoms' shortest: Zr–F 6.4 per nm² at 2.23–2.34 Å, Ru–Y 4.8 per nm² at 3.49–3.65 Å", "structure": {"cell_A": [[0.0, 6.558, 0.0], [-9.465, -3.279, 0.0], [0.0, 0.0, 43.2]], "symbols": "F Y O O Y F F Y O O Y F F Y O O Y F F Y O O Y F F Y O O Y F F Y O O Y F F Y O O Y F F Y O O Y F F Y O O Y F F Y O O Y F F Y O O Y F F Y O O Y F F Y O O Y F F Y O O Y F F Y O O Y F Zr Ru Zr Ru Zr Ru Zr Ru Zr Ru Zr Ru Zr Ru Zr Ru Zr Ru Zr Ru Zr Ru Zr Ru Zr Ru Zr Ru Zr Ru Zr Ru Zr Ru Zr Ru Zr Ru Zr Ru", "substrate_atoms": 90, "positions_from_the_learned_potential_A": [[-5.68, 1.1, 7.16], [-7.57, 2.19, 8.22], [-7.57, 0.0, 8.79], [-7.57, 2.19, 10.48], [-0.0, 0.0, 11.04], [-5.68, 1.09, 12.1], [-5.68, 3.28, 13.46], [-5.68, 1.09, 14.5], [-7.57, 2.19, 15.06], [-5.68, 1.09, 16.77], [-7.57, 2.19, 17.33], [-7.57, 0.0, 18.38], [-7.57, 2.17, 19.78], [-0.0, 0.02, 20.76], [-5.67, 1.09, 21.37], [-5.68, 3.32, 23.06], [-5.74, 1.1, 23.56], [-7.59, 2.15, 24.54], [-1.89, 1.1, 7.16], [-3.79, 2.19, 8.22], [-3.78, 0.0, 8.79], [-3.79, 2.19, 10.48], [-5.68, 3.28, 11.04], [-1.89, 1.09, 12.1], [-1.89, 3.28, 13.46], [-1.89, 1.09, 14.5], [-3.79, 2.19, 15.06], [-1.89, 1.09, 16.77], [-3.79, 2.19, 17.33], [-3.79, 0.0, 18.38], [-3.79, 2.19, 19.78], [-5.68, 3.29, 20.76], [-1.9, 1.11, 21.38], [-1.93, 3.28, 23.14], [-1.88, 1.09, 23.63], [-4.17, 2.23, 24.89], [-3.78, 4.38, 7.16], [-5.68, -1.09, 8.22], [-5.68, 3.28, 8.79], [-5.68, -1.09, 10.48], [-7.57, 0.0, 11.04], [-3.79, 4.37, 12.1], [-3.79, -0.0, 13.46], [-3.79, 4.37, 14.5], [-5.68, -1.09, 15.06], [-3.79, 4.37, 16.77], [-5.68, -1.09, 17.33], [-5.68, 3.28, 18.38], [-5.67, -1.09, 19.78], [-7.57, -0.03, 20.75], [-3.78, 4.39, 21.38], [-3.74, -0.0, 23.15], [-3.81, 4.36, 23.61], [-5.59, -1.0, 24.74], [-7.57, -2.18, 7.16], [-9.46, -1.09, 8.22], [-9.46, 3.28, 8.79], [-9.46, -1.09, 10.48], [-1.89, 3.28, 11.04], [-7.57, -2.19, 12.1], [-7.57, -0.0, 13.46], [-7.57, -2.19, 14.5], [-9.47, -1.09, 15.06], [-7.57, -2.19, 16.77], [-9.47, -1.09, 17.33], [-9.47, -3.28, 18.38], [-0.01, 2.19, 19.78], [-1.91, 3.28, 20.77], [-7.57, -2.2, 21.34], [-7.57, -0.07, 23.05], [-7.57, -2.22, 23.63], [-0.06, 2.29, 24.73], [-9.46, 1.1, 7.16], [-1.89, 5.46, 8.22], [-1.89, 3.28, 8.79], [-1.89, 5.47, 10.48], [-3.79, 0.0, 11.04], [-9.47, 1.09, 12.1], [-0.0, 6.56, 13.46], [-9.47, 1.09, 14.5], [-1.89, 5.46, 15.06], [-0.0, 4.37, 16.77], [-1.89, 5.46, 17.33], [-1.89, 3.28, 18.38], [-1.9, 5.48, 19.79], [-3.77, 0.0, 20.78], [-0.01, 4.37, 21.35], [-0.01, 0.05, 23.05], [-9.41, 1.1, 23.53], [-1.42, 5.49, 24.94], [-5.12, 2.49, 36.04], [-2.76, 0.85, 35.82], [-2.75, 2.49, 33.79], [-5.12, 0.85, 33.78], [-5.12, 2.49, 31.5], [-2.75, 0.85, 31.5], [-2.74, 2.49, 29.22], [-5.12, 0.85, 29.21], [-5.05, 2.5, 26.93], [-2.67, 0.85, 27.19], [-0.39, 2.49, 36.04], [-7.49, -2.43, 35.82], [-7.48, -0.79, 33.79], [-0.39, 0.85, 33.78], [-0.39, 2.49, 31.5], [-7.49, -2.43, 31.5], [-7.48, -0.78, 29.22], [-0.39, 0.85, 29.23], [-0.3, 2.43, 26.9], [-7.49, -2.47, 27.2], [-5.12, -0.79, 36.04], [-2.76, 4.13, 35.82], [-2.75, -0.79, 33.79], [-5.12, 4.13, 33.78], [-5.12, -0.79, 31.5], [-2.75, 4.13, 31.5], [-2.77, -0.79, 29.22], [-5.12, 4.12, 29.23], [-5.23, -0.84, 26.89], [-2.85, 4.14, 27.18], [-0.39, 5.77, 36.04], [-7.49, 0.85, 35.82], [-7.48, 2.49, 33.79], [-0.39, 4.13, 33.78], [-0.39, 5.77, 31.5], [-7.49, 0.85, 31.5], [-7.48, 2.48, 29.21], [-0.4, 4.13, 29.2], [-0.45, 5.78, 26.93], [-7.47, 0.89, 27.15]], "relaxed_positions_A": [[-5.68, 1.1, 7.16], [-7.57, 2.19, 8.22], [-7.57, 0.0, 8.79], [-7.57, 2.19, 10.48], [-0.0, 0.0, 11.04], [-5.68, 1.09, 12.1], [-5.68, 3.28, 13.46], [-5.68, 1.09, 14.5], [-7.57, 2.19, 15.06], [-5.68, 1.09, 16.77], [-7.57, 2.19, 17.33], [-7.57, 0.0, 18.38], [-7.57, 2.16, 19.74], [0.0, 0.02, 20.78], [-5.67, 1.09, 21.35], [-5.67, 3.34, 23.03], [-5.72, 1.09, 23.57], [-7.58, 2.15, 24.39], [-1.89, 1.1, 7.16], [-3.79, 2.19, 8.22], [-3.78, 0.0, 8.79], [-3.79, 2.19, 10.48], [-5.68, 3.28, 11.04], [-1.89, 1.09, 12.1], [-1.89, 3.28, 13.46], [-1.89, 1.09, 14.5], [-3.79, 2.19, 15.06], [-1.89, 1.09, 16.77], [-3.79, 2.19, 17.33], [-3.79, 0.0, 18.38], [-3.79, 2.19, 19.74], [-5.68, 3.29, 20.78], [-1.9, 1.12, 21.36], [-1.94, 3.28, 23.1], [-1.88, 1.09, 23.66], [-4.13, 2.23, 24.8], [-3.78, 4.38, 7.16], [-5.68, -1.09, 8.22], [-5.68, 3.28, 8.79], [-5.68, -1.09, 10.48], [-7.57, 0.0, 11.04], [-3.79, 4.37, 12.1], [-3.79, 0.0, 13.46], [-3.79, 4.37, 14.5], [-5.68, -1.09, 15.06], [-3.79, 4.37, 16.77], [-5.68, -1.09, 17.33], [-5.68, 3.28, 18.38], [-5.67, -1.09, 19.74], [-7.57, -0.03, 20.77], [-3.78, 4.39, 21.36], [-3.72, -0.01, 23.11], [-3.8, 4.36, 23.65], [-5.57, -1.0, 24.69], [-7.57, -2.18, 7.16], [-9.46, -1.09, 8.22], [-9.46, 3.28, 8.79], [-9.46, -1.09, 10.48], [-1.89, 3.28, 11.04], [-7.57, -2.19, 12.1], [-7.57, 0.0, 13.46], [-7.57, -2.19, 14.5], [-9.47, -1.09, 15.06], [-7.57, -2.19, 16.77], [-9.47, -1.09, 17.33], [-9.47, -3.28, 18.38], [-0.01, 2.19, 19.74], [-1.91, 3.28, 20.8], [-7.57, -2.21, 21.32], [-7.57, -0.08, 23.03], [-7.57, -2.22, 23.69], [-0.08, 2.29, 24.69], [-9.46, 1.1, 7.16], [-1.89, 5.46, 8.22], [-1.89, 3.28, 8.79], [-1.89, 5.47, 10.48], [-3.79, 0.0, 11.04], [-9.47, 1.09, 12.1], [0.0, 6.56, 13.46], [-9.47, 1.09, 14.5], [-1.89, 5.46, 15.06], [0.0, 4.37, 16.77], [-1.89, 5.46, 17.33], [-1.89, 3.28, 18.38], [-1.89, 5.47, 19.74], [-3.76, 0.0, 20.8], [-0.0, 4.37, 21.34], [-0.02, 0.07, 23.03], [-9.42, 1.09, 23.55], [-1.47, 5.51, 24.85], [-5.15, 2.47, 36.03], [-2.78, 0.82, 35.81], [-2.78, 2.47, 33.78], [-5.15, 0.82, 33.77], [-5.14, 2.46, 31.48], [-2.78, 0.82, 31.48], [-2.76, 2.47, 29.21], [-5.14, 0.82, 29.23], [-5.07, 2.47, 26.93], [-2.73, 0.84, 27.18], [-0.41, 2.47, 36.03], [-7.51, -2.45, 35.81], [-7.51, -0.81, 33.78], [-0.41, 0.82, 33.77], [-0.41, 2.46, 31.48], [-7.51, -2.45, 31.48], [-7.51, -0.81, 29.21], [-0.42, 0.82, 29.24], [-0.31, 2.41, 26.91], [-7.52, -2.5, 27.17], [-5.15, -0.81, 36.03], [-2.78, 4.1, 35.81], [-2.78, -0.81, 33.78], [-5.15, 4.1, 33.77], [-5.14, -0.81, 31.48], [-2.78, 4.1, 31.48], [-2.8, -0.81, 29.22], [-5.14, 4.1, 29.24], [-5.25, -0.86, 26.9], [-2.86, 4.13, 27.17], [-0.41, 5.74, 36.03], [-7.51, 0.82, 35.81], [-7.51, 2.47, 33.78], [-0.41, 4.1, 33.77], [-0.41, 5.74, 31.48], [-7.51, 0.82, 31.48], [-7.51, 2.45, 29.21], [-0.42, 4.11, 29.22], [-0.47, 5.75, 26.93], [-7.51, 0.85, 27.14]], "largest_force_eV_per_A": 0.066}, "run_times": ["structure search with the learned potential PET-MAD and D3 (130 atoms): 194 s on 16 vCPUs (AMD EPYC).", "r²SCAN+rVV10 potentials and edges of a bulk crystal in our DFT code (6 atoms): 11 s on 16 vCPUs (AMD EPYC).", "HSE06 band edges of a bulk crystal in our DFT code (6 atoms): 9 s on 16 vCPUs (AMD EPYC).", "r²SCAN+rVV10 relaxation of a slab in our DFT code, 3 runs (40 to 130 atoms): 124 to 852 s each on 16 vCPUs (Intel Xeon).", "r²SCAN+rVV10 single point of a slab in our DFT code, 3 runs (40 to 130 atoms): 47 to 335 s each on 16 vCPUs (AMD EPYC, Intel Xeon)."]}